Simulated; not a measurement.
{"property": "migration barrier, by several methods", "host": "InP", "host_structure": "zinc-blende", "defect": "interstitial Cl", "charge": -1, "unpaired_electrons": 0, "definition": "The highest point of the lowest path that was found on which the guest can travel without end in at least one direction, counted from the defect's lowest form (a form is a relaxed local minimum), at a fixed charge and spin. As for diffusion in equilibrium, the path needn't pass through that form, though a guest that starts there has to get out of it first. The guest may take a host atom's site while that atom stays beside it (within 3.3 Å for the lowest form, unless the path has a lower one, and about 4.7 Å on the way, or 0.3 Å more in the larger cell). It leaves out the energy to form the defect, and any trapping at others. That path is r²SCAN's, for travel in all three dimensions. A rough first look in r²SCAN tried the charges +1 and −1. This one was taken as the lowest of those over part of the gap. It needn't be the stable one at a given Fermi level.", "in_every_method": "The structures are r²SCAN's, in fixed supercells on the host's r²SCAN lattice, and the other methods' values are at those. A method shares the doubts of those that it builds on. There is no zero-point, thermal or spin–orbit term, and the two functionals have no added dispersion term. The values are for supercells with no spin polarisation, and a state with opposite moments on two parts of the defect can be lower. A charged cell has a uniform background, and no correction, which would nearly cancel in a barrier.", "check_against_measurements": "The measured barriers were of guests and vacancies, mostly in silicon, all under 2.1 eV, and none of a halogen. RPA+ and CCSD(T) came no nearer than r²SCAN. The search can miss a lower form or path, which no later method would mend, and a measured barrier can include trapping or be along a harder direction.", "methods": [{"method": "r²SCAN", "program": "dft", "how": "Plane-wave PAW DFT, on the host's r²SCAN lattice, with the supercell fixed and all atoms free. Forms were relaxed from many starts and joined by climbing-image elastic bands, in r²SCAN at 420 eV, in 64 sites with 2×2×2 k-points. The search then went on from its low forms and hops in 216 sites with one mean-value k-point. In all it took 78 relaxations and 50 bands in r²SCAN. r²SCAN's barrier is from single points on the deciding structures, at 520 eV with 2×2×2 k-points. Those runs were made earlier, and aren't among the times below.", "known_error": "It missed 20 measured barriers in covalent semiconductors by 0.11 eV on average (at worst 0.75 too low).", "barrier_eV": 0.9}, {"method": "HSE06", "program": "dft", "how": "r²SCAN's value, plus the change from r²SCAN to HSE06 in self-consistent single points, in 64 sites at 520 eV with 2×2×2 k-points.", "known_error": "It missed 20 measured barriers in covalent semiconductors by 0.14 eV on average (at worst 0.76 too low).", "barrier_eV": 0.91}, {"method": "RPA+ on r²SCAN's orbitals", "program": "dft", "how": "r²SCAN's value, plus the change from r²SCAN to exact exchange with random-phase correlation and a local short-range correction, evaluated once on r²SCAN's orbitals. That is for the whole cell of 64 sites at 500 eV, without the cores' correlation, at the one k-point (½, ½, 0).", "known_error": "It missed 19 measured barriers in covalent semiconductors by 0.11 eV on average (at worst 0.78 too low). Another k-point moved its change by up to 0.24 eV in a test with a small gap, and by 0.03 or less in four others.", "barrier_eV": 0.91, "each_run_with_its_scf": ["17.8 minutes on 32 vCPUs, with 20 GiB", "18.8 minutes on 32 vCPUs, with 20 GiB"]}, {"method": "RPA+ on HSE06's orbitals", "program": "dft", "how": "HSE06's value, plus the change from HSE06 to exact exchange with random-phase correlation and a local short-range correction, evaluated once on HSE06's orbitals. That is for the whole cell of 64 sites at 500 eV, without the cores' correlation, at the one k-point (½, ½, 0).", "known_error": "It missed 20 measured barriers in covalent semiconductors by 0.11 eV on average (at worst 0.77 too low). Other k-points moved its change by up to 0.05 eV in five hops in Si and Ge.", "barrier_eV": 0.91, "each_run_with_its_scf": ["23.0 minutes on 32 vCPUs, with 28 GiB", "23.9 minutes on 32 vCPUs, with 28 GiB"]}, {"method": "CCSD(T) embedded in RPA+", "program": "dft", "how": "The value in RPA+ on HSE06's orbitals, plus the change when coupled cluster with singles, doubles and perturbative triples replaces it for a region around the defect, in the same cell and at the same k-point. It keeps about 8 to 11 virtual natural orbitals for each occupied one, with an MP2 correction for more. The rest of the crystal stays in RPA+.", "known_error": "It missed 20 measured barriers in covalent semiconductors by 0.11 eV on average (at worst 0.73 too low). A larger region or more virtual orbitals moved it by up to 0.03 eV in five simple closed-shell hops.", "why_null": "It wasn't run, since a region of whole shells, with all the nearest neighbours of the atoms that change, would have over about 48 occupied orbitals, the limit that was set for these machines' memory.", "barrier_eV": null}], "structures": {"about": "r²SCAN's places in the smaller cell, in Å, of the atoms near the change, at the minimum and then at the saddle, where like atoms are paired by nearness. The saddle needn't lie beside the minimum, so the arrows needn't show a single hop, and an atom's periodic image may be nearer to the guest than the place that is shown.", "unit_cell_ang": [[5.907, 0.0, 0.0], [0.0, 5.907, 0.0], [0.0, 0.0, 5.907]], "supercell_ang": [[0.0, 0.0, 11.814], [11.814, 0.0, 0.0], [0.0, 11.814, 0.0]], "atoms": ["Cl 0.00 0.00 0.00 → 0.11 0.55 -0.11", "P 0.00 3.08 0.00 → -0.54 3.54 0.54", "In 1.51 1.51 -1.51 → 1.80 1.11 -1.80", "In -1.48 4.47 -1.48 → -1.50 4.44 -1.51", "In 1.48 4.47 1.48 → 1.51 4.44 1.49", "P 2.99 2.98 -2.99 → 2.95 3.02 -2.95", "In -1.50 1.51 1.51 → -1.63 1.54 1.63", "P 3.08 -0.01 0.00 → 3.18 -0.11 -0.02", "P 0.00 0.00 -3.08 → 0.02 -0.11 -3.18", "In -1.51 -1.51 -1.51 → -1.45 -1.42 -1.46", "In 1.51 -1.51 1.51 → 1.46 -1.42 1.45", "P -3.08 0.00 0.00 → -3.04 -0.01 0.05", "P 0.00 0.00 3.08 → -0.05 -0.01 3.04", "P 0.00 -3.08 0.00 → 0.00 -2.98 0.00"]}, "run_times": ["r²SCAN single point, in the DFT code, 2 runs (65 atoms): 26 s each on 16 vCPUs (AMD EPYC).", "HSE06 single point, in the DFT code, 2 runs (65 atoms): 144 to 159 s each on 16 vCPUs (AMD EPYC).", "RPA+ single point on r²SCAN's orbitals, in the DFT code, 2 runs (65 atoms): 1,071 to 1,129 s each on 32 vCPUs (AMD EPYC).", "RPA+ single point on HSE06's orbitals, in the DFT code, 2 runs (65 atoms): 1,380 to 1,436 s each on 32 vCPUs (AMD EPYC)."]}